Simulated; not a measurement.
{"material": "amorphous Ge₃₆Ga₁₃Te₄₀.₈Se₁₀.₂", "family": "chalcogenide glasses", "design": {"Ge": 36, "As": 0, "Sb": 0, "Si": 0, "Ga": 13, "chalcogens": {"Te": 80, "Se": 20}}, "nominal_atomic_percent": {"Ge": 36, "Ga": 13, "Te": 40.8, "Se": 10.2}, "method": "One small cell of this glass, which a learned potential quenched from the melt. r²SCAN-D3 in the DFT code relaxed the atoms without spin, in a cell whose volume the potential had set, and HSE06 was run on the result. A gap lies between a cell's highest filled and lowest empty levels at Γ. The gap without tail states leaves about four orbitals per hundred atoms out of each band. The formation energy is from the elements' crystals, with no correction. The quench is many orders of magnitude faster than any real melt's, and the glass has no hydrogen or pores, so a deposited film may be denser or lighter. This composition may crystallise or unmix when it is really melted. In tests r²SCAN-D3 lowered the potential's resting cells by 20 to 75 meV/atom, so the potential's structures are approximate.", "check_against_measurements": "None of these values has been checked against measurements.", "atoms_in_the_cell": {"Ga": 10, "Ge": 28, "Se": 8, "Te": 32}, "shows_crystalline_order": false, "formation_energy_ev_per_atom": -0.068, "r2scan_gap_ev": 0.385, "r2scan_gap_without_tail_states_ev": 1.09, "hse06_gap_ev": 0.573, "hse06_gap_without_tail_states_ev": 1.416, "relaxation": {"converged": true, "steps": 13, "energy_change_ev": -2.033, "largest_force_left_ev_per_angstrom": 0.043}, "structure_from_the_learned_potential": {"cubic_cell_side_angstrom": 13.366, "positions_angstrom": {"Ga": [[4.87, 4.198, 9.349], [7.425, 4.48, 11.982], [12.359, 7.346, 6.563], [4.684, 4.486, 0.58], [8.769, 10.37, 8.859], [2.545, 10.082, 4.766], [12.734, 13.362, 13.305], [2.144, 1.988, 11.358], [0.162, 11.141, 8.034], [4.483, 10.94, 8.196]], "Ge": [[7.521, 0.521, 10.094], [2.128, 7.571, 12.844], [3.274, 13.145, 3.203], [11.044, 11.611, 8.998], [7.914, 9.809, 1.688], [9.776, 3.817, 4.84], [3.999, 8.798, 0.817], [6.364, 8.769, 5.584], [2.649, 3.459, 3.944], [8.603, 5.689, 1.629], [4.658, 7.365, 6.771], [8.6, 9.204, 6.668], [11.239, 3.596, 6.914], [10.192, 7.57, 3.859], [6.208, 1.351, 3.83], [8.464, 11.569, 3.454], [7.37, 10.494, 12.686], [6.954, 3.658, 2.944], [9.994, 1.39, 4.35], [11.87, 8.136, 10.311], [0.699, 4.882, 9.263], [9.959, 13.273, 2.337], [10.895, 3.023, 9.613], [2.519, 3.999, 12.875], [10.272, 2.613, 12.223], [8.872, 1.099, 0.335], [8.522, 12.636, 12.097], [12.772, 9.811, 1.569]], "Se": [[9.665, 4.946, 12.788], [9.948, 10.322, 4.994], [12.274, 12.388, 2.138], [10.696, 4.989, 2.98], [12.241, 5.688, 10.644], [7.558, 4.479, 5.182], [4.7, 4.781, 2.992], [6.79, 11.881, 8.827]], "Te": [[4.412, 4.79, 6.859], [12.435, 2.539, 0.234], [2.179, 10.446, 2.134], [12.806, 8.04, 4.064], [8.377, 8.8, 10.929], [9.841, 0.672, 8.643], [0.131, 4.93, 6.451], [1.867, 13.045, 12.594], [0.554, 11.59, 5.495], [0.274, 9.332, 12.18], [6.386, 2.428, 13.259], [3.03, 5.735, 10.759], [7.907, 0.28, 5.548], [6.041, 6.491, 12.956], [4.915, 11.067, 5.572], [11.066, 11.899, 11.72], [2.203, 1.832, 1.833], [4.007, 1.481, 5.336], [4.794, 10.583, 12.369], [9.851, 6.942, 7.178], [2.359, 12.219, 9.05], [4.272, 1.717, 9.835], [12.069, 1.203, 5.919], [2.572, 7.559, 5.221], [4.463, 8.508, 9.08], [9.98, 8.263, 1.168], [1.051, 5.696, 0.909], [0.499, 8.504, 8.407], [7.481, 4.441, 9.446], [6.316, 8.179, 3.003], [5.717, 12.864, 2.031], [0.21, 2.197, 9.544]]}}, "structure_relaxed_by_dft": {"cubic_cell_side_angstrom": 13.366, "positions_angstrom": {"Ga": [[4.93, 4.175, 9.154], [7.31, 4.597, 11.85], [12.354, 7.486, 6.662], [4.644, 4.389, 0.579], [8.471, 10.353, 9.02], [2.641, 10.02, 4.738], [12.804, 13.277, 13.025], [2.122, 2.03, 11.463], [13.038, 11.101, 8.228], [4.474, 10.888, 8.231]], "Ge": [[7.332, 0.67, 10.094], [2.196, 7.379, 12.7], [3.367, 13.226, 2.938], [10.684, 11.73, 9.162], [8.036, 9.993, 1.792], [9.932, 3.725, 4.889], [4.08, 8.658, 0.903], [6.41, 8.785, 5.531], [2.886, 3.527, 4.131], [8.524, 5.505, 1.838], [4.669, 7.415, 6.698], [8.591, 9.286, 6.759], [11.345, 3.533, 7.003], [10.162, 7.611, 3.879], [6.345, 1.326, 3.661], [9.089, 11.606, 3.43], [7.416, 10.551, 12.75], [7.078, 3.639, 3.062], [10.41, 1.338, 4.223], [11.8, 8.186, 10.36], [0.573, 4.806, 9.412], [10.419, 13.252, 2.093], [10.72, 3.045, 9.686], [2.392, 3.619, 0.013], [9.923, 2.53, 12.436], [8.411, 1.1, 0.595], [8.354, 12.78, 12.111], [12.966, 9.624, 1.549]], "Se": [[9.484, 4.907, 12.918], [10.141, 10.386, 5.235], [12.715, 12.236, 1.929], [10.702, 5.047, 3.028], [12.081, 5.706, 10.563], [7.666, 4.218, 5.358], [4.861, 4.722, 2.997], [6.64, 12.005, 8.739]], "Te": [[4.468, 4.835, 6.684], [12.201, 2.386, 0.251], [2.377, 10.534, 2.163], [12.806, 8.111, 4.176], [8.432, 8.761, 11.13], [9.631, 0.733, 8.607], [0.19, 5.047, 6.772], [1.814, 12.843, 12.031], [0.998, 11.764, 5.88], [0.351, 9.275, 12.154], [6.146, 2.477, 12.869], [2.846, 5.584, 10.477], [8.128, 0.07, 5.154], [5.705, 6.463, 12.766], [4.966, 11.055, 5.591], [10.862, 11.81, 11.835], [1.84, 1.964, 2.084], [4.287, 1.471, 5.328], [4.826, 10.566, 12.542], [9.848, 7.036, 7.29], [2.083, 12.332, 8.527], [3.923, 1.844, 9.564], [12.328, 1.287, 5.976], [2.604, 7.516, 5.155], [4.815, 8.478, 9.063], [10.162, 8.534, 1.263], [0.774, 5.613, 0.653], [0.443, 8.623, 8.53], [7.534, 4.545, 9.315], [6.372, 8.3, 2.894], [5.821, 12.91, 1.841], [0.047, 2.243, 9.657]]}}, "run_times": ["a learned potential's quench at 0.5 K/ps in LAMMPS, 4 melts to a run, 4 runs (399 to 400 atoms): 5,098 to 5,208 s each on 4 vCPUs (AMD EPYC).", "a learned potential's quench of 6 small cells in LAMMPS (78 atoms): 213 s on 4 vCPUs (AMD EPYC).", "r²SCAN-D3 relaxation, 6 runs (78 to 79 atoms): 127 to 417 s each on 16 vCPUs (AMD EPYC, Intel Xeon).", "r²SCAN-D3 single point, 6 runs (78 to 79 atoms): 8 to 15 s each on 16 vCPUs (AMD EPYC, Intel Xeon).", "HSE06 single point, 6 runs (78 to 79 atoms): 26 to 72 s each on 16 vCPUs (AMD EPYC, Intel Xeon)."]}